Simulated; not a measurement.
{"formula": "AgSiP", "space_group": "R3m", "property": "effective masses", "method": {"name": "r²SCAN without spin–orbit coupling or phonons, as the bare bands' conductivity masses, averaged over each edge's carriers at 300 K", "program": "The DFT code and BoltzTraP2 26.3.1", "known_error": "In our tests against HSE06 with spin–orbit coupling, r²SCAN's mean masses were 8% off for the electrons of 12 semiconductors and 13% off for the holes of nine, which were mostly too light."}, "notes": ["A carrier's mass is the harmonic mean over directions.", "The distance to the next band is the least at one k-point, among the states within 0.1 eV of the edge.", "Coordinates of k are in the reciprocal axes of the conventional cell."], "structure": {"cell": {"a": 3.481, "c": 17.728}, "sites": [["Ag", "3a", 0, 0, 0], ["Si", "3a", 0, 0, 0.1365], ["P", "3a", 0, 0, 0.8626]], "relaxed_in": "r²SCAN", "starting_structure": "a guess, made by putting other elements into another crystal's structure, and relaxing or resizing it with learned potentials"}, "values": {"electron_mass_mₑ": 0.19, "electron_masses_by_direction_mₑ": {"in the ab plane": 0.18, "along c": 0.22}, "electron_density_of_states_mass_mₑ": 0.68, "effective_density_of_conduction_states_at_300_K_per_cm3": 1.4e+19, "conduction_bottom_at": "near k = (0, 0.42, 0.33)", "distance_to_the_next_conduction_band_eV": 1.55, "hole_mass_mₑ": 0.38, "hole_masses_by_direction_mₑ": {"in the ab plane": 1.9, "along c": 0.15}, "hole_density_of_states_mass_mₑ": 3.3, "effective_density_of_valence_states_at_300_K_per_cm3": 1.5e+20, "valence_top_at": "near k = (0.14, 0.14, 1.5)", "distance_to_the_next_valence_band_eV": 0.89}, "ground_state": {"method": "r²SCAN", "program": "dft", "energy_above_hull_meV_per_atom": 57, "magnetic_order": "none"}, "notes_on_the_results": {"notes": ["The remaining notes are on the crystal's structure and ground state.", "At its size, the gap in r²SCAN is typically 20 to 40% too narrow, by our tests, and can be under half the real one."]}, "run_times": {"this_property": ["r²SCAN single point with band energies, 6 runs (3 atoms, 196 k-points): from 7 s (bands at 98 k-points) to 13 s (bands at 320 k-points) on 4 vCPUs (AMD EPYC), summing to 53 s.", "BoltzTraP2, band interpolation and Boltzmann transport (3 atoms, 4 bands, 579 irreducible k-points): 13 s on 4 vCPUs (AMD EPYC).", "Together these used 4.4 vCPU-minutes."]}}